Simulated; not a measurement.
{"material": "I4₁md NbP(001) on Cmcm BaPdS₂(010)", "family": "metals on semiconductors and insulators", "design": {"substrate": "BaPdS2", "film": "NbP", "fit": 1}, "method": "One abrupt interface between two stoichiometric slabs in vacuum, at 0 K, with the film strained to the substrate. The bulk runs that line the slabs up are on that build too, but HSE06's edges are from an earlier one, and keep the places that they have there against the middle of r²SCAN+rVV10's gap. Indices are on the axes of each space group's standard setting. Each crystal was relaxed beforehand in r²SCAN+rVV10 in VASP. The learned potential PET-MAD ranked its faces and endings, and with D3 chose the arrangement, and but for magnetic metals and some other magnets set the film's thinning and inner displacements and each slab's far face, which DFT holds as they are. On earlier builds of our DFT code (PAW, 480 eV, dipole correction), r²SCAN+rVV10 first relaxed up to 6 Å on each side of the interface, and the same atoms of each slab alone, for up to three pairs of endings. The reported pair is the one that then had the highest work of separation less the cost of its two cuts, which is the potential's less what the bare slabs gain in DFT. The (001) of NbP is cut with its metal outermost. Wherever its bare slab's outer plane isn't yet wholly of P, the method starts that slab again with its outer bilayer slid and turned over, so that each Nb lies over an atom of P in the next bilayer, and each P over one of Nb. The film is then joined to the substrate again. PET-MAD, with D3, tries 48 placings of the two relaxed slabs as rigid bodies, and r²SCAN+rVV10 relaxes the best. That cell ends within 0.05 J/m² of the first, so the first is reported. In the reported joined cell, NbP's outer plane is still wholly of Nb. The other bare slab is the search's own, and may not be its lowest. Band edges are those of the unstrained bulk crystals in HSE06, plus any spin–orbit shift, lined up by the atoms' potentials in each slab's middle, and followed to the interface along any field there. The spin–orbit shifts of BaPdS₂ are from r²SCAN in VASP.", "check_against_measurements": {"summary": "The barriers were compared with published measurements on 249 pairs, whatever face was measured and with a pair's two barriers related by its measured gap, and were 0.45 eV off for electrons and 0.53 for holes (root mean square), with the largest misses on wide gaps. Their differences between two substrates under one metal beat predicting none, though for electrons only narrowly without the gaps of over 5 eV, but those between two metals on one substrate didn't: they were 0.44 eV off against 0.38, though 70% of those measured at 0.2 eV or more had the right sign. The works were compared with those of 62 pairs, mostly from liquid drops on ceramics or glass and then raised by 28% (the median by which the solid metals' calculated surface energies exceed their liquids' measured surface tensions), and were 0.76 J/m² too high on average, most of all on nitrides, SiC and diamond, and their differences were worse than predicting none (1.04 against 0.54 J/m²). The dipole is unchecked. Where two metals' barriers were calculated to differ by 0.65 eV or more, the measured difference was typically a third of that, so a ranking of metals is the calculation's, and may not hold in real contacts. The 25 electron barriers that were calculated at 0.6 eV or less, with 1.5 eV or more for holes, were 0.5 eV too low on average. About a fifth of the library was added after this comparison: most of its magnets, ordered alloys and semimetals, every crystal of over 24 atoms, and those with Pr, Nd or a noble gas. Eleven electron barriers with those metals, seven of them Cr's, were then 0.77 eV off, or 0.43 without Cr on BN, which was 2.2 eV too low. Three more were stopped unfinished.", "properties": {"electron barrier": {"bar": "missed, with an error in a change of substrate of 0.63 eV, against a bar of 0.40 and 1.31 for predicting no change", "least_change_taken_as_resolved": "0.65 eV"}, "hole barrier": {"bar": "missed, with an error in a change of substrate of 0.80 eV, against a bar of 0.40 and 1.71 for predicting no change", "least_change_taken_as_resolved": "0.8 eV"}}, "failed": {"a barrier's change between two metals on one substrate": "an error of 0.44 eV, against a bar of 0.40 and 0.38 for predicting no change", "work of separation": "an error in a change of 1.04 J/m², against a bar of 0.45 and 0.54 for predicting no change"}}, "known_limit": "Against measurements of liquid metals on crystals with a gap, this method's works of separation did worse than predicting no change. They are those of ideal, clean faces, and can be many times the measured ones, above all on diamond, SiC and nitrides.", "warnings": ["Nothing tests how far the two crystals would react in time, or whether this interface could be grown. Other faces, endings or oxygen contents can give very different values."], "caution": "Some of these results are doubtful; see the notes after them.", "substrate": {"formula": "BaPdS2", "space_group": "Cmcm", "lattice_lengths_A": [6.777, 10.667, 5.605], "face": "(010)", "cells_in_the_ending": 1, "outer_planes_before_relaxing": "Ba, S₂ at 0.6 Å, Pd₂ at 1.6 Å, S₂ at 2.6 Å", "on_the_relaxed_bare_face": "each element's outermost atom lies at a depth of 0.0 Å for Ba, 0.4 Å for S and 1.4 Å for Pd", "hse06_gap_eV": 1.2, "r2scan_rvv10_gap_without_spin_orbit_coupling_eV": 0.33, "spin_orbit_coupling_included": true, "bare_ionisation_energy_eV": 4.15, "bare_electron_affinity_eV": 2.95}, "film": {"formula": "NbP", "space_group": "I4_1md", "lattice_lengths_A": [3.334, 3.334, 11.399], "face": "(001)", "cells_in_the_ending": 1, "outer_planes_before_relaxing": "Nb, P at 0.9 Å, Nb at 2.8 Å", "on_the_relaxed_bare_face": "each element's outermost atom lies at a depth of 0.0 Å for P and 0.8 Å for Nb", "note": "The lattice lengths are the unstrained crystal's, and the bare levels the strained film's.", "bare_work_function_eV": 4.61}, "fit": "10 cells of NbP(001) on 3 of BaPdS₂(010), with [010] along [100], in 114.0 Å² and 220 atoms; the film is strained by +1.6% and +0.9% in the plane and −1.1% along its normal", "values": {"electron_barrier_eV": null, "hole_barrier_eV": null, "work_of_separation_J_per_m2": 0.54, "shortest_distance_across_A": null, "interface_dipole_eV": null}, "standard_errors": {"electron_barrier_eV": null, "hole_barrier_eV": null, "interface_dipole_eV": null}, "definitions": {"electron_barrier_eV": "The substrate's conduction edge less the Fermi level.", "hole_barrier_eV": "The Fermi level less the substrate's valence edge.", "work_of_separation_J_per_m2": "The energy to part the interface into two relaxed slabs, with the film still strained.", "shortest_distance_across_A": "The shortest distance between an atom of the substrate and one of the film.", "interface_dipole_eV": "How far joining raises the film's levels against the substrate's, from where a common vacuum level puts them.", "standard_errors": "Rough allowances for tied endings, a field in a slab, charge in r²SCAN's bands or a semimetal's gap on the k-mesh. They aren't statistical, and leave out the method's own error."}, "search": ["the learned potential PET-MAD, with D3's dispersion, relaxed 32 placings, and has a work of separation of 2.18 J/m² for this one, against its own bare slabs", "BaPdS₂ ends, before relaxing and in one cell of its face, in Ba, S₂ at 0.6 Å, Pd₂ at 1.6 Å, S₂ at 2.6 Å", "NbP ends, before relaxing and in one cell of its face, in Nb, P at 0.9 Å, Nb at 2.8 Å"], "other_endings": [], "bonding": null, "structure": {"cell_A": [[0.0, 6.777, 0.0], [-16.814, 0.0, 0.0], [0.0, 0.0, 51.84]], "symbols": "Ba S S Pd Pd S S Ba Ba S S Pd Pd S S Ba Ba S S Pd Pd S S Ba Ba S S Pd Pd S S Ba Ba S S Pd Pd S S Ba Ba S S Pd Pd S S Ba Ba S S Pd Pd S S Ba Ba S S Pd Pd S S Ba Ba S S Pd Pd S S Ba Ba S S Pd Pd S S Ba Ba S S Pd Pd S S Ba Ba S S Pd Pd S S Ba Ba S S Pd Pd S S Ba Ba S S Pd Pd S S Ba Ba S S Pd Pd S S Ba P Nb P Nb P Nb P Nb P Nb P Nb P Nb P Nb P Nb P Nb P Nb P Nb P Nb P Nb P Nb P Nb P Nb P Nb P Nb P Nb P Nb P Nb P Nb P Nb P Nb P Nb P Nb P Nb P Nb P Nb P Nb P Nb P Nb P Nb P Nb P Nb P Nb P Nb P Nb P Nb P Nb P Nb P Nb P Nb P Nb P Nb P Nb P Nb P Nb P Nb", "substrate_atoms": 120, "positions_from_the_learned_potential_A": [[-9.81, 3.39, 6.55], [-7.01, 1.62, 6.88], [-7.01, 5.17, 6.89], [-8.4, 0.01, 7.94], [-11.21, 0.01, 7.93], [-9.81, 5.17, 9.01], [-9.81, 1.62, 9.0], [-7.0, 3.39, 9.58], [-9.81, 0.0, 11.71], [-7.01, 5.0, 12.28], [-7.01, 1.78, 12.28], [-8.41, 3.39, 13.31], [-11.21, 3.39, 13.31], [-9.81, 1.78, 14.34], [-9.81, 5.0, 14.34], [-7.01, 0.0, 14.92], [-9.81, 3.39, 17.04], [-7.01, 1.61, 17.62], [-7.01, 5.17, 17.62], [-8.41, 0.0, 18.65], [-11.21, 0.0, 18.65], [-9.81, 5.17, 19.67], [-9.81, 1.61, 19.67], [-7.01, 3.39, 20.25], [-9.81, 0.0, 22.38], [-7.01, 5.0, 22.95], [-7.01, 1.78, 22.95], [-8.41, 3.39, 23.98], [-11.21, 3.39, 23.98], [-9.81, 1.78, 25.01], [-9.81, 5.0, 25.01], [-7.01, 0.0, 25.58], [-9.69, 3.41, 27.63], [-6.74, 1.59, 28.13], [-7.07, 5.16, 28.35], [-7.91, 6.35, 30.82], [-11.29, 6.39, 31.03], [-9.42, 4.59, 31.33], [-9.47, 1.35, 31.27], [-6.7, 3.15, 30.52], [-4.21, 3.39, 6.55], [-1.4, 1.62, 6.88], [-1.4, 5.17, 6.89], [-2.8, 0.01, 7.94], [-5.61, 0.01, 7.93], [-4.2, 5.17, 9.01], [-4.2, 1.62, 9.0], [-1.4, 3.39, 9.58], [-4.2, 0.0, 11.71], [-1.4, 5.0, 12.28], [-1.4, 1.78, 12.28], [-2.8, 3.39, 13.31], [-5.6, 3.39, 13.31], [-4.2, 1.78, 14.34], [-4.2, 5.0, 14.34], [-1.4, 0.0, 14.92], [-4.2, 3.39, 17.04], [-1.4, 1.61, 17.62], [-1.4, 5.17, 17.62], [-2.8, 0.0, 18.65], [-5.6, 0.0, 18.65], [-4.2, 5.17, 19.67], [-4.2, 1.61, 19.67], [-1.4, 3.39, 20.25], [-4.2, 0.0, 22.38], [-1.4, 5.0, 22.95], [-1.4, 1.78, 22.95], [-2.8, 3.39, 23.98], [-5.6, 3.39, 23.98], [-4.2, 1.78, 25.01], [-4.2, 5.0, 25.01], [-1.4, 0.0, 25.58], [-4.22, 3.45, 27.59], [-1.71, 1.59, 28.12], [-1.33, 5.18, 28.38], [-2.78, 6.69, 29.44], [-5.65, 6.69, 29.44], [-4.21, 5.06, 30.7], [-4.22, 1.36, 30.73], [-1.72, 3.14, 30.52], [-15.42, 3.39, 6.55], [-12.61, 1.62, 6.88], [-12.61, 5.17, 6.89], [-14.01, 0.01, 7.94], [-0.0, 0.01, 7.93], [-15.41, 5.17, 9.01], [-15.41, 1.62, 9.0], [-12.61, 3.39, 9.58], [-15.41, 0.0, 11.71], [-12.61, 5.0, 12.28], [-12.61, 1.78, 12.28], [-14.01, 3.39, 13.31], [0.0, 3.39, 13.31], [-15.41, 1.78, 14.34], [-15.41, 5.0, 14.34], [-12.61, 0.0, 14.92], [-15.41, 3.39, 17.04], [-12.61, 1.61, 17.62], [-12.61, 5.17, 17.62], [-14.01, 0.0, 18.65], [0.0, 0.0, 18.65], [-15.41, 5.17, 19.67], [-15.41, 1.61, 19.67], [-12.61, 3.39, 20.25], [-15.41, 0.0, 22.38], [-12.61, 5.0, 22.95], [-12.61, 1.78, 22.95], [-14.01, 3.39, 23.98], [0.0, 3.39, 23.98], [-15.41, 1.78, 25.01], [-15.41, 5.0, 25.01], [-12.61, 0.0, 25.58], [-15.5, 3.43, 27.63], [-12.6, 2.45, 27.53], [-12.64, 5.65, 29.19], [-13.97, 6.39, 31.03], [-0.52, 6.33, 30.81], [-15.82, 4.59, 31.33], [-15.78, 1.34, 31.27], [-12.6, 2.82, 30.41], [-12.61, 3.01, 45.29], [-10.92, 4.71, 44.44], [-12.61, 1.32, 42.5], [-10.93, 3.02, 41.55], [-14.3, 1.32, 39.67], [-12.62, 3.02, 38.75], [-14.29, 3.01, 36.88], [-12.62, 4.69, 35.97], [-12.63, 3.01, 33.96], [-10.92, 4.76, 33.27], [-9.24, 3.01, 45.29], [-7.56, 4.71, 44.44], [-9.24, 1.32, 42.5], [-7.56, 3.02, 41.55], [-10.93, 1.32, 39.67], [-9.25, 3.02, 38.75], [-10.94, 3.01, 36.88], [-9.26, 4.71, 35.98], [-9.29, 3.01, 34.13], [-7.75, 4.78, 33.24], [-5.88, 3.01, 45.29], [-4.2, 4.71, 44.44], [-5.88, 1.32, 42.5], [-4.2, 3.02, 41.55], [-7.57, 1.32, 39.67], [-5.89, 3.02, 38.75], [-7.55, 3.02, 36.85], [-5.9, 4.71, 35.87], [-5.97, 3.02, 33.88], [-4.21, 4.74, 33.11], [-2.52, 3.01, 45.29], [-0.83, 4.71, 44.44], [-2.52, 1.32, 42.5], [-0.84, 3.02, 41.55], [-4.21, 1.32, 39.67], [-2.53, 3.02, 38.75], [-4.21, 3.02, 36.81], [-2.53, 4.71, 35.87], [-2.46, 3.02, 33.88], [-0.69, 4.78, 33.24], [-15.97, 3.01, 45.29], [-14.29, 4.71, 44.44], [-15.97, 1.32, 42.5], [-14.29, 3.02, 41.55], [-0.84, 1.32, 39.67], [-15.98, 3.02, 38.75], [-0.88, 3.02, 36.85], [-15.98, 4.7, 35.98], [-15.96, 3.01, 34.13], [-14.33, 4.76, 33.27], [-12.61, 6.4, 45.29], [-10.92, 1.32, 44.44], [-12.61, 4.71, 42.5], [-10.93, 6.41, 41.55], [-14.3, 4.71, 39.67], [-12.62, 6.41, 38.75], [-14.28, 6.4, 36.89], [-12.62, 1.34, 35.97], [-12.62, 6.41, 34.11], [-10.91, 1.27, 33.28], [-9.24, 6.4, 45.29], [-7.56, 1.32, 44.44], [-9.24, 4.71, 42.5], [-7.56, 6.41, 41.55], [-10.93, 4.71, 39.67], [-9.25, 6.41, 38.75], [-10.95, 6.4, 36.89], [-9.26, 1.32, 35.99], [-9.31, 6.4, 34.19], [-7.75, 1.23, 33.2], [-5.88, 6.4, 45.29], [-4.2, 1.32, 44.44], [-5.88, 4.71, 42.5], [-4.2, 6.41, 41.55], [-7.57, 4.71, 39.67], [-5.89, 6.41, 38.75], [-7.55, 6.4, 36.86], [-5.9, 1.33, 35.87], [-5.93, 6.41, 33.93], [-4.21, 1.33, 33.13], [-2.52, 6.4, 45.29], [-0.83, 1.32, 44.44], [-2.52, 4.71, 42.5], [-0.84, 6.41, 41.55], [-4.21, 4.71, 39.67], [-2.53, 6.41, 38.75], [-4.21, 6.41, 36.82], [-2.53, 1.33, 35.87], [-2.51, 6.41, 33.93], [-0.69, 1.23, 33.2], [-15.97, 6.4, 45.29], [-14.29, 1.32, 44.44], [-15.97, 4.71, 42.5], [-14.29, 6.41, 41.55], [-0.84, 4.71, 39.67], [-15.98, 6.41, 38.75], [-0.88, 6.4, 36.86], [-15.98, 1.32, 35.99], [-15.94, 6.4, 34.19], [-14.34, 1.26, 33.28]], "relaxed_positions_A": [[-9.81, 3.39, 6.55], [-7.01, 1.62, 6.88], [-7.01, 5.17, 6.89], [-8.4, 0.01, 7.94], [-11.21, 0.01, 7.93], [-9.81, 5.17, 9.01], [-9.81, 1.62, 9.0], [-7.0, 3.39, 9.58], [-9.81, 0.0, 11.71], [-7.01, 5.0, 12.28], [-7.01, 1.78, 12.28], [-8.41, 3.39, 13.31], [-11.21, 3.39, 13.31], [-9.81, 1.78, 14.34], [-9.81, 5.0, 14.34], [-7.01, 0.0, 14.92], [-9.81, 3.39, 17.04], [-7.01, 1.61, 17.62], [-7.01, 5.17, 17.62], [-8.41, 0.0, 18.65], [-11.21, 0.0, 18.65], [-9.81, 5.17, 19.67], [-9.81, 1.61, 19.67], [-7.01, 3.39, 20.25], [-9.81, 0.0, 22.38], [-7.01, 5.0, 22.95], [-7.01, 1.78, 22.95], [-8.41, 3.39, 23.98], [-11.21, 3.39, 23.98], [-9.81, 1.78, 25.01], [-9.81, 5.0, 25.01], [-7.01, 0.0, 25.58], [-9.7, 3.4, 27.62], [-6.72, 1.65, 28.1], [-7.17, 5.24, 28.39], [-8.03, 6.35, 30.62], [-11.27, 6.36, 30.95], [-9.39, 4.54, 31.34], [-9.53, 1.33, 31.3], [-6.67, 3.2, 30.51], [-4.21, 3.39, 6.55], [-1.4, 1.62, 6.88], [-1.4, 5.17, 6.89], [-2.8, 0.01, 7.94], [-5.61, 0.01, 7.93], [-4.2, 5.17, 9.01], [-4.2, 1.62, 9.0], [-1.4, 3.39, 9.58], [-4.2, 0.0, 11.71], [-1.4, 5.0, 12.28], [-1.4, 1.78, 12.28], [-2.8, 3.39, 13.31], [-5.6, 3.39, 13.31], [-4.2, 1.78, 14.34], [-4.2, 5.0, 14.34], [-1.4, 0.0, 14.92], [-4.2, 3.39, 17.04], [-1.4, 1.61, 17.62], [-1.4, 5.17, 17.62], [-2.8, 0.0, 18.65], [-5.6, 0.0, 18.65], [-4.2, 5.17, 19.67], [-4.2, 1.61, 19.67], [-1.4, 3.39, 20.25], [-4.2, 0.0, 22.38], [-1.4, 5.0, 22.95], [-1.4, 1.78, 22.95], [-2.8, 3.39, 23.98], [-5.6, 3.39, 23.98], [-4.2, 1.78, 25.01], [-4.2, 5.0, 25.01], [-1.4, 0.0, 25.58], [-4.21, 3.47, 27.6], [-1.7, 1.65, 28.1], [-1.25, 5.24, 28.4], [-2.78, 6.74, 29.44], [-5.64, 6.75, 29.44], [-4.21, 5.16, 30.74], [-4.21, 1.41, 30.69], [-1.75, 3.2, 30.5], [-15.42, 3.39, 6.55], [-12.61, 1.62, 6.88], [-12.61, 5.17, 6.89], [-14.01, 0.01, 7.94], [-0.0, 0.01, 7.93], [-15.41, 5.17, 9.01], [-15.41, 1.62, 9.0], [-12.61, 3.39, 9.58], [-15.41, 0.0, 11.71], [-12.61, 5.0, 12.28], [-12.61, 1.78, 12.28], [-14.01, 3.39, 13.31], [0.0, 3.39, 13.31], [-15.41, 1.78, 14.34], [-15.41, 5.0, 14.34], [-12.61, 0.0, 14.92], [-15.41, 3.39, 17.04], [-12.61, 1.61, 17.62], [-12.61, 5.17, 17.62], [-14.01, 0.0, 18.65], [0.0, 0.0, 18.65], [-15.41, 5.17, 19.67], [-15.41, 1.61, 19.67], [-12.61, 3.39, 20.25], [-15.41, 0.0, 22.38], [-12.61, 5.0, 22.95], [-12.61, 1.78, 22.95], [-14.01, 3.39, 23.98], [0.0, 3.39, 23.98], [-15.41, 1.78, 25.01], [-15.41, 5.0, 25.01], [-12.61, 0.0, 25.58], [-15.52, 3.4, 27.62], [-12.61, 2.42, 27.49], [-12.62, 5.68, 29.1], [-13.97, 6.37, 30.95], [-0.39, 6.35, 30.61], [-15.85, 4.54, 31.34], [-15.71, 1.33, 31.3], [-12.61, 2.85, 30.36], [-12.61, 3.01, 45.34], [-10.93, 4.71, 44.48], [-12.61, 1.32, 42.55], [-10.93, 3.02, 41.6], [-14.3, 1.33, 39.72], [-12.62, 3.02, 38.8], [-14.29, 3.02, 36.92], [-12.62, 4.71, 36.0], [-12.62, 3.03, 34.02], [-10.94, 4.77, 33.22], [-9.25, 3.01, 45.34], [-7.56, 4.71, 44.48], [-9.25, 1.32, 42.55], [-7.57, 3.02, 41.6], [-10.94, 1.33, 39.72], [-9.26, 3.02, 38.8], [-10.95, 3.02, 36.92], [-9.26, 4.7, 36.0], [-9.29, 3.01, 34.14], [-7.73, 4.79, 33.2], [-5.88, 3.01, 45.34], [-4.2, 4.71, 44.48], [-5.89, 1.32, 42.55], [-4.2, 3.02, 41.6], [-7.57, 1.33, 39.72], [-5.89, 3.02, 38.8], [-7.55, 3.02, 36.89], [-5.9, 4.72, 35.9], [-5.99, 3.01, 33.92], [-4.21, 4.68, 33.14], [-2.52, 3.01, 45.34], [-0.84, 4.71, 44.48], [-2.52, 1.32, 42.55], [-0.84, 3.02, 41.6], [-4.21, 1.33, 39.72], [-2.53, 3.02, 38.8], [-4.21, 3.02, 36.84], [-2.53, 4.72, 35.9], [-2.43, 3.01, 33.92], [-0.69, 4.79, 33.2], [-15.97, 3.01, 45.34], [-14.29, 4.71, 44.48], [-15.97, 1.32, 42.55], [-14.29, 3.02, 41.6], [-0.85, 1.33, 39.72], [-15.98, 3.02, 38.8], [-0.88, 3.02, 36.89], [-15.98, 4.7, 36.0], [-15.95, 3.01, 34.14], [-14.29, 4.77, 33.22], [-12.61, 6.4, 45.34], [-10.93, 1.32, 44.48], [-12.61, 4.71, 42.55], [-10.93, 6.41, 41.6], [-14.3, 4.71, 39.72], [-12.62, 6.41, 38.8], [-14.29, 6.41, 36.93], [-12.62, 1.33, 36.0], [-12.62, 6.4, 34.1], [-10.94, 1.27, 33.25], [-9.25, 6.4, 45.34], [-7.56, 1.32, 44.48], [-9.25, 4.71, 42.55], [-7.57, 6.41, 41.6], [-10.94, 4.71, 39.72], [-9.26, 6.41, 38.8], [-10.95, 6.41, 36.93], [-9.27, 1.33, 36.01], [-9.31, 6.41, 34.21], [-7.75, 1.22, 33.15], [-5.88, 6.4, 45.34], [-4.2, 1.32, 44.48], [-5.89, 4.71, 42.55], [-4.2, 6.41, 41.6], [-7.57, 4.71, 39.72], [-5.89, 6.41, 38.8], [-7.55, 6.41, 36.89], [-5.9, 1.33, 35.9], [-5.89, 6.42, 33.95], [-4.21, 1.37, 33.12], [-2.52, 6.4, 45.34], [-0.84, 1.32, 44.48], [-2.52, 4.71, 42.55], [-0.84, 6.41, 41.6], [-4.21, 4.71, 39.72], [-2.53, 6.41, 38.8], [-4.21, 6.41, 36.86], [-2.52, 1.33, 35.9], [-2.53, 6.42, 33.95], [-0.67, 1.23, 33.15], [-15.97, 6.4, 45.34], [-14.29, 1.32, 44.48], [-15.97, 4.71, 42.55], [-14.29, 6.41, 41.6], [-0.85, 4.71, 39.72], [-15.98, 6.41, 38.8], [-0.87, 6.41, 36.89], [-15.97, 1.33, 36.01], [-15.93, 6.41, 34.21], [-14.3, 1.27, 33.25]], "largest_force_eV_per_A": 0.061}, "notes_on_the_results": {"warnings": ["The Fermi level has reached r²SCAN's own conduction band, whose carriers hold it back, so the barriers are less sure. The edges are read just behind the relaxed atoms.", "The joined cell has rearranged, moving an atom of Pd in BaPdS₂ by 1.7 Å, and another search could end elsewhere.", "Alone, the slab of NbP has rearranged, moving an atom of Nb by 2.0 Å. Its bare levels are that slab's, and the work is measured against it.", "The new slab is one more start, and not a search of the face's reconstructions, and the second joined cell is one more placing. A lower joined cell would have a higher work, and could have another line-up and dipole. The comparison with measurements had each search's own bare slabs and joined cell, so it doesn't test a work that is found this way.", "The two joined cells are within 0.15 J/m² of each other, so either may form."], "why_null": "Values of electron_barrier_eV, hole_barrier_eV, shortest_distance_across_A, interface_dipole_eV and bonding that aren't known to be sound are left out."}, "run_times": ["structure search with the learned potential PET-MAD and D3 (220 atoms): 409 s on 16 vCPUs (AMD EPYC).", "r²SCAN+rVV10 potentials and edges of a bulk crystal in our DFT code (8 atoms): 9 s on 16 vCPUs (Intel Xeon).", "HSE06 band edges of a bulk crystal in our DFT code (8 atoms): 12 s on 16 vCPUs (AMD EPYC).", "r²SCAN+rVV10 relaxation of a slab in our DFT code (220 atoms): 1,739 s on 60 vCPUs (Intel Xeon).", "r²SCAN+rVV10 single point of a slab in our DFT code (220 atoms): 341 s on 60 vCPUs (Intel Xeon).", "r²SCAN+rVV10 relaxation of a slab in our DFT code, 2 runs (100 to 120 atoms): 306 to 512 s each on 16 vCPUs (AMD EPYC).", "r²SCAN+rVV10 single point of a slab in our DFT code, 2 runs (100 to 120 atoms): 88 to 213 s each on 16 vCPUs (AMD EPYC).", "r²SCAN+rVV10 single point of a slab in our DFT code, 2 runs (220 atoms): 227 to 271 s each on 32 vCPUs (AMD EPYC).", "r²SCAN+rVV10 single point of a slab in our DFT code, 3 runs (100 to 120 atoms): 58 to 115 s each on 16 vCPUs (AMD EPYC).", "potentials and band edges of a bulk crystal in our DFT code, in r²SCAN+rVV10 (8 atoms): 4 s on 16 vCPUs (AMD EPYC).", "r²SCAN+rVV10 relaxation of a slab in our DFT code (100 atoms): 206 s on 16 vCPUs (AMD EPYC).", "search of a film's placings with the learned potential PET-MAD and D3 (220 atoms): 98 s on 16 vCPUs (AMD EPYC).", "r²SCAN+rVV10 relaxation of a slab in our DFT code (220 atoms): 372 s on 32 vCPUs (AMD EPYC).", "HSE06 band edges of BaPdS₂, at listed points and over the zone, in our DFT code (8 atoms): 16 s on 16 vCPUs (AMD EPYC)."]}